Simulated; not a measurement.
{"formula": "Mg4Bi3", "space_group": "I-43d", "property": "Bader charges", "method": {"name": "r²SCAN+rVV10, with Bader's analysis of the density", "program": "our DFT code", "known_error": "In our tests on over 100 crystals, our DFT code's and VASP's mean charges of an element differed by 0.01 e in the median, and by about 0.3 e at most, in perchlorates, where our DFT code's match a calculation with all the electrons."}, "notes": ["A Bader charge is not an oxidation state: in a salt it's usually smaller, and in an alloy it also counts how the atoms share the space.", "Our own script averages the atoms' charges, and gives any maximum of the density on a bond between two like atoms of a non-metal or metalloid to those atoms.", "Electrons between the atoms, as in an electride, count as an atom's unless the density has a maximum there.", "The values leave out spin–orbit coupling."], "caution": "The crystal's structure or ground state is in some doubt; see the notes after the results.", "structure": {"cell": {"a": 8.95}, "sites": [["Mg", "16c", 0.0837, 0.0837, 0.0837], ["Bi", "12a", 0.375, 0, 0.25]], "relaxed_in": "r²SCAN+rVV10", "starting_structure": "a guess, made by putting other elements into another crystal's structure, and relaxing or resizing it with learned potentials"}, "values": {"mean_charges_e": {"Mg": 1.52, "Bi": -2.03}, "mean_basin_volumes_Å3": {"Mg": 7.8, "Bi": 49.4}}, "ground_state": {"method": "r²SCAN+rVV10", "program": "our DFT code", "energy_above_hull_meV_per_atom": 79, "magnetic_order": "none"}, "notes_on_the_results": {"notes": ["The remaining notes are on the crystal's structure and ground state.", "Spin–orbit coupling takes the ground state's density of states at the Fermi level from 0.63 to 0.43 per eV per atom. So large a change may come from a sharp peak, and is then unreliable."]}, "run_times": {"this_property": ["Our DFT code, r²SCAN+rVV10 single point with Bader charges (14 atoms, 7×7×7 k-mesh): 35 s on 4 vCPUs (AMD EPYC)."]}}